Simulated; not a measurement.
{"formula": "Zr2Ti3Ir", "space_group": "P6_3/mmc", "property": "orbital make-up of the electronic states", "method": {"name": "r²SCAN, with Löwdin's projections of the states", "program": "our DFT code", "known_error": "In our tests on 61 crystals, our DFT code and VASP agreed within 0.05 eV on a centre and 1 point on a share nine times in ten, but another choice of orbitals often changes a share by 10 to 60% of itself, and typically moves a centre by 0.1 eV, or by 0.3 for an early metal's d and 0.7 for a metal's p."}, "notes": ["Our DFT code projects the states on free atoms' orbitals, made orthogonal by Löwdin's method, and our own script averages over energy, so counts and shares are approximate.", "A shell's centre is the mean energy of the middle 80% of its filled states, over all its element's atoms, and its marks are the means around their 10% and 90% points. Its count includes its share of the bonds, so a formally empty shell has one too.", "Energies are from the Fermi level, and states are counted down to −12 eV, or −17 for Zr 4d and Ti 3d. A shell may have gaps between its marks, so its centre is a mean and needn't be a level. Weight in a distant band can pull a mark far out, and the centre too.", "Densities of states are of both spins, and are converged to about 5%, except beside narrow peaks and in dips. Those at the Fermi level are averaged over about 0.1 eV, so beside a steep edge they take in its tail.", "The rest of the states lies in shells that aren't named, such as most elements' outer s, or in no orbital, as between the atoms. Most metals' empty p shells aren't projected on, so their neighbours' counts and shares take in part of that weight.", "These states are calculated without spin–orbit coupling, which would split Ir 5d."], "structure": {"cell": {"a": 5.603, "c": 8.095}, "sites": [["Zr", "4f", "1/3", "2/3", 0.0649], ["Ti", "6h", 0.8314, 0.6628, 0.25], ["Ir", "2a", 0, 0, 0]], "relaxed_in": "r²SCAN", "starting_structure": "a guess, made by putting other elements into another crystal's structure, and relaxing or resizing it with learned potentials"}, "values": {"filled_shells": {"Zr 4d": {"electrons_per_atom": 3.2, "centre_eV": -1.22, "lower_mark_eV": -3.4, "upper_mark_eV": -0.3}, "Ti 3d": {"electrons_per_atom": 2.9, "centre_eV": -1.36, "lower_mark_eV": -3.7, "upper_mark_eV": -0.2}, "Ir 5d": {"electrons_per_atom": 8.0, "centre_eV": -3.43, "lower_mark_eV": -4.1, "upper_mark_eV": -2.1}}, "states_at_the_fermi_level_per_eV_per_atom": 1.01, "mean_states_per_eV_per_atom_in_ranges_from_the_fermi_level": {"−1.5 to 0 eV": 1.34, "−0.3 to 0 eV": 1.29, "0 to 0.3 eV": 0.93, "0 to 1.5 eV": 0.96}, "shares_at_the_fermi_level_percent": {"Ti 3d": 58, "Zr 4d": 28, "Ir 5d": 2, "the rest": 12}, "states_at_the_fermi_level_per_eV_per_atom_of_its_element": {"Zr 4d": 0.84, "Ti 3d": 1.18, "Ir 5d": 0.098}}, "ground_state": {"method": "r²SCAN", "program": "our DFT code", "energy_above_hull_meV_per_atom": 13, "magnetic_order": "none"}, "notes_on_the_results": {"notes": ["Within 1.5 eV of the Fermi level the density of states, per eV and atom and averaged over about 0.1 eV, is highest (2.04) at −0.70 eV. It stays above half of that from −1.28 to −0.03 eV. Within 1.5 eV of the Fermi level it is lowest (0.64) at +0.65 eV.", "The remaining notes are on the crystal's structure and ground state.", "The crystal lies 13 meV per atom above another structure of this formula, one built by analogy with a form of Zr₂V₃Ir, in space group R-3m."]}, "run_times": {"this_property": ["Our DFT code, r²SCAN single point with density of states (12 atoms, 320 k-points, 1,568-point k-mesh for the density of states): 9 s on 16 vCPUs (AMD EPYC)."]}}